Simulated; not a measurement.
{"material": "P4/nmm LaSF(001) on C2/c Ba₂ZnO₃(001)", "family": "junctions of semiconductors and insulators", "design": {"substrate": "Ba2ZnO3", "film": "LaSF", "fit": 1}, "method": "One abrupt interface between two stoichiometric slabs in vacuum, at 0 K, with the film strained to the substrate. Each crystal was relaxed beforehand in r²SCAN+rVV10 in VASP. The learned potential PET-MAD ranked its faces and endings, and with D3 chose the arrangement, and but for a ferromagnet set the film's thinning and inner displacements and each slab's far face, which DFT holds as they are. r²SCAN+rVV10 in our DFT code (PAW, 480 eV, dipole correction) relaxed up to 6 Å on each side of the interface, and the same atoms of each slab alone, for up to three pairs of endings. The values are those of the pair with the highest work of separation less what its two cuts cost in the potential. Band edges are those of the unstrained bulk crystals in HSE06, plus any spin–orbit shift from r²SCAN in VASP, lined up by the atoms' potentials in each slab's middle, and followed to the interface along any field there.", "check_against_measurements": {"summary": "The valence offsets were compared with published measurements on 103 pairs, whatever face was measured, and the conduction offsets on 40, many of them derived from measured gaps. They were 0.91 and 0.93 eV off (root mean square). Half of the valence offsets were within 0.38 eV, but 19 missed by over 1 eV, and the worst by 3.9 eV. Sorted afterwards, those with a face that is said to be made neutral by a partly filled plane, or with a warning of a field, did no better than predicting no change, and those with a gap of over 6 eV were about 1.2 eV off. The work and the dipole are unchecked. About a fifth of the library was added after this comparison: most of its magnets, ordered alloys and semimetals, every crystal of over 24 atoms, and those with Pr, Nd or a noble gas.", "properties": {"valence offset": {"bar": "missed, with a mean error in a change of 0.92 eV, against a bar of 0.35 and 1.76 for predicting no change", "least_change_taken_as_resolved": "0.95 eV"}, "conduction offset": {"bar": "missed, with a mean error in a change of 0.70 eV, against a bar of 0.35 and 1.42 for predicting no change", "least_change_taken_as_resolved": "0.95 eV"}}}, "known_limit": "Our DFT code often warns that a k-mesh, which is shifted off Γ, lacks the crystal's symmetry. For 107 bulk crystals with that warning, the HSE06 gaps were within 0.1 eV of VASP's. Its effect on the slabs is untested.", "warnings": ["Nothing tests whether the two crystals would react, or whether this interface could be grown. Other faces, endings or oxygen contents can give very different values."], "caution": "Some of these results are doubtful; see the notes after them.", "substrate": {"formula": "Ba2ZnO3", "space_group": "C2/c", "lattice_lengths_A": [5.803, 11.328, 12.557], "face": "(001)", "cells_in_the_ending": 1, "outer_planes_before_relaxing": "O, Ba at 0.5 Å, BaO at 1.4 Å, Zn at 1.6 Å", "hse06_gap_eV": 4.47, "spin_orbit_coupling_included": true, "bare_ionisation_energy_eV": 5.2, "bare_electron_affinity_eV": 0.73}, "film": {"formula": "LaSF", "space_group": "P4/nmm", "lattice_lengths_A": [4.039, 4.039, 6.932], "face": "(001)", "cells_in_the_ending": 1, "outer_planes_before_relaxing": "S, La at 0.8 Å, F₂ at 2.4 Å", "hse06_gap_eV": 2.35, "spin_orbit_coupling_included": true, "bare_ionisation_energy_eV": 6.99, "bare_electron_affinity_eV": 4.63}, "fit": "4 cells of LaSF(001) on 2 of Ba₂ZnO₃(001), with [110] along [100], in 65.7 Å² and 144 atoms; the film is strained by +1.6% and −0.8% in the plane and −0.3% along its normal", "values": {"valence_offset_eV": 0.69, "conduction_offset_eV": -1.43, "work_of_separation_J_per_m2": 0.88, "shortest_distance_across_A": 2.19, "interface_dipole_eV": 2.47, "alignment": "straddling (type I), with the lower conduction edge in LaSF and the higher valence edge in LaSF"}, "standard_errors": {}, "definitions": {"valence_offset_eV": "The film's valence edge less the substrate's.", "conduction_offset_eV": "The film's conduction edge less the substrate's.", "work_of_separation_J_per_m2": "The energy to part the interface into two relaxed slabs, with the film still strained.", "shortest_distance_across_A": "The shortest distance between an atom of the substrate and one of the film.", "interface_dipole_eV": "How far joining raises the film's levels against the substrate's, from where a common vacuum level puts them."}, "search": ["the learned potential PET-MAD, with D3's dispersion, relaxed 32 placings, and has a work of separation of 0.93 J/m² for this one", "Ba₂ZnO₃ ends, before relaxing and in one cell of its face, in O, Ba at 0.5 Å, BaO at 1.4 Å, Zn at 1.6 Å", "LaSF ends, before relaxing and in one cell of its face, in S, La at 0.8 Å, F₂ at 2.4 Å"], "other_endings": [], "bonding": "shortest distance across 2.19 Å (La–O, the film's atom first); contacts within 1.17 times their covalent radii and 0.7 Å of both atoms' shortest: La–O 3.0 per nm² at 2.19–2.32 Å, S–Ba 7.6 per nm² at 2.94–3.55 Å, La–Ba 1.5 per nm² at 3.73 Å", "structure": {"cell_A": [[5.803, 0.0, 0.0], [0.0, 11.328, 0.0], [0.0, 0.0, 51.84]], "symbols": "O Ba O Ba Zn O O Zn Ba O Ba O O Ba O Ba Zn O O Zn Ba O Ba O O Ba O Ba Zn O O Zn Ba O Ba O O Ba O Ba Zn O O Zn Ba O Ba O O Ba O Ba Zn O O Zn Ba O Ba O O Ba O Ba Zn O O Zn Ba O Ba O S La F F La S S La F F La S S La F F La S S La F F La S S La F F La S S La F F La S S La F F La S S La F F La S S La F F La S S La F F La S S La F F La S S La F F La S", "substrate_atoms": 72, "positions_from_the_learned_potential_A": [[0.7, 4.36, 6.76], [3.18, 4.28, 7.08], [2.92, 1.95, 7.93], [0.33, 2.32, 8.14], [3.25, 0.02, 8.1], [4.91, 11.28, 9.22], [4.86, 4.57, 9.26], [0.7, 11.31, 10.34], [3.59, 2.31, 10.53], [0.96, 1.92, 10.74], [0.69, 4.48, 11.45], [3.44, 4.55, 11.98], [3.75, 1.12, 12.84], [0.7, 1.18, 13.36], [0.4, 3.73, 14.08], [3.6, 3.34, 14.33], [0.69, 5.64, 14.46], [2.33, 5.63, 15.55], [2.33, 1.08, 15.55], [3.97, 5.64, 16.63], [1.06, 3.34, 16.77], [4.26, 3.73, 17.01], [3.96, 1.18, 17.74], [0.92, 1.12, 18.25], [1.23, 4.55, 19.11], [4.03, 4.49, 19.65], [3.78, 1.96, 20.33], [1.18, 2.28, 20.55], [3.93, 0.04, 20.73], [5.53, 0.19, 21.92], [5.56, 4.73, 22.07], [1.38, 0.05, 23.07], [4.43, 2.35, 23.0], [1.99, 1.89, 23.06], [1.61, 4.36, 23.9], [3.23, 6.27, 24.62], [3.61, 10.02, 6.76], [0.28, 9.94, 7.08], [0.01, 7.61, 7.93], [3.23, 7.99, 8.14], [0.35, 5.69, 8.1], [2.01, 5.61, 9.22], [1.96, 10.24, 9.26], [3.6, 5.65, 10.34], [0.68, 7.97, 10.53], [3.86, 7.58, 10.74], [3.59, 10.14, 11.45], [0.54, 10.21, 11.98], [0.85, 6.78, 12.84], [3.6, 6.84, 13.36], [3.3, 9.39, 14.08], [0.7, 9.0, 14.33], [3.59, 11.31, 14.46], [5.23, 11.3, 15.55], [5.23, 6.74, 15.55], [1.07, 11.31, 16.63], [3.96, 9.0, 16.77], [1.36, 9.39, 17.01], [1.06, 6.84, 17.74], [3.82, 6.78, 18.25], [4.13, 10.21, 19.11], [1.01, 10.1, 19.65], [0.93, 7.55, 20.31], [3.87, 7.99, 20.46], [1.08, 5.65, 20.77], [2.72, 5.45, 21.82], [2.58, 10.33, 21.77], [4.3, 6.01, 23.0], [1.47, 7.85, 23.11], [4.78, 7.86, 22.77], [4.28, 10.03, 23.71], [1.03, 9.97, 24.52], [3.52, 1.04, 45.08], [3.52, 9.53, 44.19], [2.07, 10.95, 42.58], [4.97, 10.95, 42.58], [3.52, 1.03, 40.98], [3.52, 9.53, 40.16], [3.52, 1.04, 38.06], [3.52, 9.53, 37.24], [2.07, 10.95, 35.65], [4.97, 10.95, 35.65], [3.52, 1.04, 34.07], [3.52, 9.53, 33.25], [3.52, 1.04, 31.15], [3.54, 9.46, 30.21], [2.01, 10.99, 28.69], [5.04, 11.02, 28.77], [3.56, 1.04, 27.36], [3.65, 9.59, 26.53], [3.52, 6.71, 45.08], [3.52, 3.87, 44.19], [2.07, 5.28, 42.58], [4.97, 5.28, 42.58], [3.52, 6.7, 40.98], [3.52, 3.87, 40.16], [3.52, 6.7, 38.06], [3.52, 3.87, 37.24], [2.07, 5.28, 35.65], [4.97, 5.28, 35.65], [3.52, 6.7, 34.07], [3.52, 3.87, 33.25], [3.52, 6.7, 31.15], [3.5, 3.91, 30.41], [2.08, 5.25, 28.68], [4.93, 5.25, 28.72], [3.5, 6.6, 26.76], [3.6, 3.62, 26.2], [0.62, 3.88, 45.08], [0.62, 1.04, 44.19], [4.97, 2.45, 42.58], [2.07, 2.45, 42.58], [0.62, 3.87, 40.98], [0.62, 1.04, 40.16], [0.62, 3.87, 38.06], [0.62, 1.04, 37.24], [4.97, 2.45, 35.65], [2.07, 2.45, 35.65], [0.62, 3.87, 34.07], [0.62, 1.04, 33.25], [0.62, 3.87, 31.15], [0.62, 0.98, 30.42], [4.94, 2.46, 28.84], [2.05, 2.44, 28.78], [0.56, 3.84, 27.41], [0.44, 1.26, 26.15], [0.62, 9.54, 45.08], [0.62, 6.7, 44.19], [4.97, 8.12, 42.58], [2.07, 8.11, 42.58], [0.62, 9.53, 40.98], [0.62, 6.7, 40.16], [0.62, 9.53, 38.06], [0.62, 6.7, 37.24], [4.97, 8.12, 35.65], [2.07, 8.12, 35.65], [0.62, 9.53, 34.07], [0.62, 6.7, 33.25], [0.62, 9.53, 31.15], [0.62, 6.76, 30.26], [5.04, 8.08, 28.72], [2.04, 8.09, 28.63], [0.76, 9.62, 26.79], [0.54, 6.54, 26.07]], "relaxed_positions_A": [[0.7, 4.36, 6.76], [3.18, 4.28, 7.08], [2.92, 1.95, 7.93], [0.33, 2.32, 8.14], [3.25, 0.02, 8.1], [4.91, 11.28, 9.22], [4.86, 4.57, 9.26], [0.7, 11.31, 10.34], [3.59, 2.31, 10.53], [0.96, 1.92, 10.74], [0.69, 4.48, 11.45], [3.44, 4.55, 11.98], [3.75, 1.12, 12.84], [0.7, 1.18, 13.36], [0.4, 3.73, 14.08], [3.6, 3.34, 14.33], [0.69, 5.64, 14.46], [2.33, 5.63, 15.55], [2.33, 1.08, 15.55], [3.97, 5.64, 16.63], [1.06, 3.34, 16.77], [4.26, 3.73, 17.01], [3.96, 1.18, 17.74], [0.92, 1.12, 18.25], [1.23, 4.55, 19.11], [4.03, 4.5, 19.65], [3.77, 1.97, 20.32], [1.17, 2.28, 20.56], [3.92, 0.05, 20.73], [5.53, 0.21, 21.92], [5.56, 4.73, 22.07], [1.38, 0.05, 23.08], [4.43, 2.36, 22.99], [1.99, 1.9, 23.06], [1.6, 4.36, 23.9], [3.25, 6.28, 24.61], [3.61, 10.02, 6.76], [0.28, 9.94, 7.08], [0.01, 7.61, 7.93], [3.23, 7.99, 8.14], [0.35, 5.69, 8.1], [2.01, 5.61, 9.22], [1.96, 10.24, 9.26], [3.6, 5.65, 10.34], [0.68, 7.97, 10.53], [3.86, 7.58, 10.74], [3.59, 10.14, 11.45], [0.54, 10.21, 11.98], [0.85, 6.78, 12.84], [3.6, 6.84, 13.36], [3.3, 9.39, 14.08], [0.7, 9.0, 14.33], [3.59, 11.31, 14.46], [5.23, 11.3, 15.55], [5.23, 6.74, 15.55], [1.07, 11.31, 16.63], [3.96, 9.0, 16.77], [1.36, 9.39, 17.01], [1.06, 6.84, 17.74], [3.82, 6.78, 18.25], [4.13, 10.21, 19.11], [1.0, 10.12, 19.65], [0.94, 7.56, 20.3], [3.86, 8.0, 20.45], [1.08, 5.66, 20.76], [2.73, 5.44, 21.82], [2.57, 10.33, 21.77], [4.3, 6.0, 22.99], [1.47, 7.86, 23.11], [4.78, 7.86, 22.76], [4.28, 10.04, 23.7], [1.01, 9.97, 24.52], [3.52, 1.04, 45.06], [3.52, 9.54, 44.17], [2.07, 10.95, 42.56], [4.97, 10.95, 42.56], [3.52, 1.03, 40.97], [3.52, 9.53, 40.15], [3.52, 1.04, 38.05], [3.52, 9.53, 37.23], [2.07, 10.95, 35.64], [4.97, 10.95, 35.64], [3.52, 1.04, 34.06], [3.52, 9.53, 33.24], [3.52, 1.04, 31.14], [3.54, 9.46, 30.18], [2.0, 10.98, 28.69], [5.06, 11.02, 28.76], [3.56, 1.05, 27.38], [3.65, 9.59, 26.53], [3.52, 6.71, 45.06], [3.52, 3.87, 44.17], [2.07, 5.28, 42.56], [4.97, 5.28, 42.56], [3.52, 6.7, 40.97], [3.52, 3.87, 40.15], [3.52, 6.7, 38.05], [3.52, 3.87, 37.23], [2.07, 5.28, 35.64], [4.97, 5.28, 35.64], [3.52, 6.7, 34.06], [3.52, 3.87, 33.24], [3.52, 6.7, 31.14], [3.5, 3.92, 30.4], [2.09, 5.27, 28.69], [4.91, 5.27, 28.71], [3.5, 6.59, 26.76], [3.59, 3.63, 26.21], [0.62, 3.88, 45.06], [0.62, 1.04, 44.17], [4.97, 2.45, 42.56], [2.07, 2.45, 42.56], [0.62, 3.87, 40.97], [0.62, 1.04, 40.15], [0.62, 3.87, 38.05], [0.62, 1.04, 37.23], [4.97, 2.45, 35.64], [2.07, 2.45, 35.64], [0.62, 3.87, 34.06], [0.62, 1.04, 33.24], [0.62, 3.87, 31.14], [0.62, 0.99, 30.4], [4.95, 2.46, 28.85], [2.06, 2.45, 28.78], [0.56, 3.85, 27.44], [0.46, 1.28, 26.15], [0.62, 9.54, 45.06], [0.62, 6.7, 44.17], [4.97, 8.12, 42.56], [2.07, 8.11, 42.56], [0.62, 9.53, 40.97], [0.62, 6.7, 40.15], [0.62, 9.53, 38.05], [0.62, 6.7, 37.23], [4.97, 8.12, 35.64], [2.07, 8.12, 35.64], [0.62, 9.53, 34.06], [0.62, 6.7, 33.24], [0.62, 9.53, 31.14], [0.62, 6.77, 30.24], [5.03, 8.07, 28.72], [2.04, 8.09, 28.64], [0.76, 9.63, 26.8], [0.56, 6.55, 26.09]], "largest_force_eV_per_A": 0.076}, "notes_on_the_results": {"warnings": ["The interface has rearranged, moving an atom of O in Ba₂ZnO₃ by 2.0 Å. The work includes that, and another search could end elsewhere."]}, "run_times": ["structure search with the learned potential PET-MAD and D3 (144 atoms): 203 s on 16 vCPUs (AMD EPYC).", "r²SCAN+rVV10 potentials and edges of a bulk crystal in our DFT code, 2 runs (6 to 24 atoms): 9 to 14 s each on 16 vCPUs (AMD EPYC, Intel Xeon).", "HSE06 band edges of a bulk crystal in our DFT code (24 atoms): 9 s on 60 vCPUs (AMD EPYC).", "HSE06 band edges of a bulk crystal in our DFT code (6 atoms): 19 s on 16 vCPUs (Intel Xeon).", "r²SCAN+rVV10 relaxation of a slab in our DFT code, 3 runs (72 to 144 atoms): 33 to 299 s each on 16 vCPUs (AMD EPYC).", "r²SCAN+rVV10 single point of a slab in our DFT code, 3 runs (72 to 144 atoms): 15 to 105 s each on 16 vCPUs (AMD EPYC)."]}